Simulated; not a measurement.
{"subject": "Segregation of Ag to the Σ9 (114)[1-10] symmetric tilt boundary of Mo (bcc)", "series": ["Guests at the Σ9 (114)[1-10] symmetric tilt boundary of Mo (bcc), in which the guest changes", "Ag at the grain boundaries of Mo (bcc), in which the boundary changes", "Ag at the Σ9 (114)[1-10] symmetric tilt boundary of bcc metals, in which the host changes"], "method": "Plane-wave PAW r²SCAN, at a cutoff of 450 eV, with no spin–orbit coupling, zero-point energy or entropy. The periodic cell has 144 sites and one guest for every 0.84 nm² of the boundary, 8.9 Å from its images. Its size is fixed, and its second boundary, whose atoms are held, is 13.6 Å away. The learned potential PET-MAD proposed forms at the boundary from 25 starts. r²SCAN relaxed 6 of those forms, mostly the likeliest to be lowest. The perfect crystal, in a cell of 128 sites, was searched likewise. The starts had the guest both on sites and in holes, and an atom that it replaces goes to the perfect crystal. A guest beside a vacancy wasn't tried, and a large one may lie lower there. Relaxations ran to 0.015 eV/Å, looser than the program's default, on 5 k-points with a Gaussian smearing of 0.25 eV. Each energy is a single point on 24 k-points, at a smearing of 0.15 eV, with a search for lower electronic states, extrapolated to no smearing. In those the program solves a few k-points and interpolates to the rest, which isn't its default, and the search's trials take a coarser mesh. The other cells' meshes are about as dense. The other methods are such single points on r²SCAN's lowest structures, scaled to their own volume of Mo: PBEsol (330 eV, lengths × 0.9932) and RPBE (330 eV, lengths × 1.008). Neighbours are an element's atoms up to 1.25 times as far as its nearest. A segregation energy is a form's energy less that of the guest's lowest form in the perfect crystal, so a negative one means that the boundary binds it. Whether the guest would dissolve or precipitate isn't tested.", "known_errors": "In our tests on 14 cases in metals, twice the area moved the lowest segregation energy by 0.04 eV on average (6% of the mean size, and at most 0.20 eV), and the change in the work of separation by 0.05 eV on average (5% of the mean size, and at most 0.39 eV). Harder searches on other potentials found a form over 0.05 eV lower, in the bulk or at the boundary, in none of 40 random cases, and on the faces in 1 of 40.", "lab_check": "This sort missed its lab check, of segregation energies in metals. Differences between guests' enthalpies in one metal were off by 0.43 eV, or 139% of their measured size. The median of three of our higher-energy boundaries stood for a polycrystal. Ours is the lowest site's energy at 0 K, while a measurement is made hot, and averages over many sites.", "clean_boundary": {"method": "r²SCAN", "crystal": "bcc", "sigma": 9, "disorientation_deg": 38.94, "energy_J_m2": 2.092, "excess_volume_A": 0.28, "work_of_separation_J_m2": 4.62, "roomiest_hole_radius_A": 2.16, "roomiest_hole_radius_in_the_bulk_A": 1.76, "repeat_in_coincidence_cells": 1, "found_by": "A search of 4,079 trials on interatomic potentials, ranked by the learned PET-MAD, varied the grains' slide, the boundary's number of atoms and its repeat, at the crystal's composition. r²SCAN relaxed the lowest candidates, and this is the lowest of those that ended soundly, or the simplest that ties with it."}, "in_the_perfect_crystal": [{"form": "in place of Mo", "r²SCAN": {"site_without_the_guest": {"neighbours": "14 Mo at a mean 2.91 Å", "Voronoi_volume_A3": 15.6}, "guest_to_neighbours_A": {"Mo": [2.79, 2.79, 2.79, 2.79, 2.79, 2.79, 2.79, 2.79, 3.11, 3.11, 3.12, 3.12, 3.12, 3.12]}, "guest_Voronoi_volume_A3": 16.3, "largest_move_of_the_host_A": 0.06, "guest_Bader_charge_e": -0.61}}], "at_the_boundary": [{"form": "in place of Mo, 0.3 Å from the plane (the roomiest site)", "such_places_per_nm2": 4.75, "r²SCAN": {"site_without_the_guest": {"neighbours": "12 Mo at a mean 3.05 Å", "Voronoi_volume_A3": 19.3}, "guest_to_neighbours_A": {"Mo": [2.78, 2.96, 2.99, 3.04, 3.04, 3.08, 3.08, 3.09, 3.09, 3.13, 3.21, 3.31, 3.32, 3.38, 3.38]}, "guest_Voronoi_volume_A3": 19.9, "largest_move_of_the_host_A": 0.12, "guest_Bader_charge_e": -0.34, "segregation_energy_eV": -1.36}}, {"form": "in place of Mo, on the plane (the tightest site)", "such_places_per_nm2": 4.75, "r²SCAN": {"site_without_the_guest": {"neighbours": "11 Mo at a mean 2.78 Å", "Voronoi_volume_A3": 15.1}, "guest_to_neighbours_A": {"Mo": [2.61, 2.65, 2.7, 2.7, 2.71, 2.71, 2.78, 2.89, 2.92, 3.02, 3.03]}, "guest_Voronoi_volume_A3": 15.7, "largest_move_of_the_host_A": 0.19, "guest_Bader_charge_e": -0.89, "segregation_energy_eV": -0.65}}, {"form": "in place of Mo, 2.1 Å from the plane", "such_places_per_nm2": 4.75, "r²SCAN": {"site_without_the_guest": {"neighbours": "13 Mo at a mean 2.90 Å", "Voronoi_volume_A3": 16.2}, "guest_to_neighbours_A": {"Mo": [2.63, 2.68, 2.79, 2.83, 2.84, 2.93, 3.05, 3.05, 3.2, 3.21, 3.22, 3.23, 3.27]}, "guest_Voronoi_volume_A3": 18.2, "largest_move_of_the_host_A": 0.56, "guest_Bader_charge_e": -0.56, "segregation_energy_eV": -0.63}}, {"form": "in place of Mo, 1.9 Å from the plane", "such_places_per_nm2": 4.75, "r²SCAN": {"site_without_the_guest": {"neighbours": "9 Mo at a mean 2.82 Å", "Voronoi_volume_A3": 16.7}, "guest_to_neighbours_A": {"Mo": [2.61, 2.68, 2.77, 2.83, 2.83, 2.94, 3.04, 3.04, 3.21, 3.22, 3.23, 3.23]}, "guest_Voronoi_volume_A3": 18.0, "largest_move_of_the_host_A": 0.2, "guest_Bader_charge_e": -0.58, "segregation_energy_eV": -0.63}}, {"form": "in place of Mo, 1.3 Å from the plane", "such_places_per_nm2": 4.75, "r²SCAN": {"site_without_the_guest": {"neighbours": "11 Mo at a mean 2.84 Å", "Voronoi_volume_A3": 16.3}, "guest_to_neighbours_A": {"Mo": [2.64, 2.7, 2.7, 2.72, 2.76, 2.76, 2.78, 2.97, 3.04, 3.04, 3.05]}, "guest_Voronoi_volume_A3": 16.6, "largest_move_of_the_host_A": 0.2, "guest_Bader_charge_e": -0.74, "segregation_energy_eV": -0.49}}, {"form": "in place of Mo, 1.5 Å from the plane", "such_places_per_nm2": 4.75, "r²SCAN": {"site_without_the_guest": {"neighbours": "13 Mo at a mean 2.89 Å", "Voronoi_volume_A3": 15.7}, "guest_to_neighbours_A": {"Mo": [2.66, 2.72, 2.72, 2.72, 2.75, 2.75, 2.78, 2.92, 3.04, 3.04, 3.04]}, "guest_Voronoi_volume_A3": 16.3, "largest_move_of_the_host_A": 0.38, "guest_Bader_charge_e": -0.71, "segregation_energy_eV": -0.48}}], "lowest_form": {"segregation_energy_eV": {"r²SCAN": -1.36, "PBEsol": -1.25, "RPBE": -1.33}, "agreement": "The methods agree on the sign. In r²SCAN, PBEsol and RPBE the boundary binds the guest. They span 0.11 eV, or 8% of the largest."}, "cohesion": {"method": "The cell is parted at the weakest cut that was found for the clean boundary (others may be as weak) by 13 Å of vacuum, with a dipole correction, and relaxed. The change in the work of separation is the guest's energy on the faces less that in its lowest form at the boundary (Rice and Wang's measure), so a positive one strengthens it and a negative one embrittles it. This is ideal brittle parting, with no plasticity, and it matters only as far as the guest gathers there. r²SCAN relaxed 4 of the potential's forms on the faces.", "lab_check": "This sort passed its lab check, of the sign of a guest's effect on cohesion in metals. Most of those measurements are loose, and the size of the change is unchecked.", "with_the_guest_in_its_lowest_form_on_or_just_under_either_face": {"form": "added, 1.1 Å beyond the outermost plane of a face", "r²SCAN": {"guest_to_neighbours_A": {"Mo": [2.81, 2.9, 2.9, 2.99, 3.07, 3.07, 3.33]}, "largest_move_of_the_host_A": 0.08, "guest_Bader_charge_e": -0.44, "change_in_work_function_eV": 0.18, "segregation_energy_eV": -2.61}, "change_in_work_of_separation_eV_per_guest": {"r²SCAN": -1.25, "PBEsol": -1.23, "RPBE": -1.32}, "at_this_coverage": {"r²SCAN": {"J_m2": -0.24, "percent_of_the_clean_work": -5.1}}, "agreement": "The methods agree on the sign. In r²SCAN, PBEsol and RPBE it lowers the work of separation of the boundary. They span 0.09 eV, or 7% of the largest."}, "with_the_guest_left_where_that_cut_finds_it": {"form": "in place of Mo, 0.3 Å beneath the outermost plane of a face", "r²SCAN": {"site_without_the_guest": {"neighbours": "8 Mo at a mean 2.81 Å"}, "guest_off_that_site_A": 0.34, "guest_to_neighbours_A": {"Mo": [2.85, 2.9, 2.9, 2.92, 2.93, 3.11, 3.11, 3.2, 3.2, 3.39]}, "largest_move_of_the_host_A": 0.47, "guest_Bader_charge_e": -0.44, "change_in_work_function_eV": -0.01, "segregation_energy_eV": -2.28}, "change_in_work_of_separation_eV_per_guest": {"r²SCAN": -0.93, "PBEsol": -0.94, "RPBE": -0.94}, "at_this_coverage": {"r²SCAN": {"J_m2": -0.18, "percent_of_the_clean_work": -3.8}}, "agreement": "The methods agree on the sign. In r²SCAN, PBEsol and RPBE it lowers the work of this parting, which isn't the easiest. They span 0.01 eV, or 1% of the largest."}}, "structure": {"about": "The lowest form at the boundary, relaxed in r²SCAN, in Å, from the guest outwards. The boundary is normal to z.", "cell": [[8.912, 0.0, 0.0], [0.0, 9.452, 0.0], [0.0, 0.0, 27.294]], "atoms": "Ag 0.00 0.00 0.00; Mo 0.00 -2.78 0.02; Mo 0.00 2.59 1.42; Mo 0.00 2.67 -1.35; Mo -2.23 2.06 0.02; Mo 2.24 2.06 0.02; Mo -2.25 0.51 -2.04; Mo 2.25 0.51 -2.04; Mo 2.24 0.44 2.07; Mo -2.25 0.44 2.07; Mo 0.00 -1.54 -2.72; Mo 0.00 -1.60 2.78; Mo -2.23 -2.06 -1.33; Mo 2.24 -2.06 -1.33; Mo 2.23 -2.13 1.39; Mo -2.23 -2.13 1.39; Mo 0.00 1.07 -3.45; Mo 0.00 0.99 3.51; Mo 4.45 -0.05 0.19; Mo 0.00 -4.23 -2.02; Mo 2.23 3.11 2.80; Mo -2.23 3.11 2.80; Mo -2.22 3.20 -2.74; Mo 2.23 3.20 -2.74; Mo 0.00 -4.31 2.04; Mo -2.23 -0.99 -4.23; Mo 2.23 -0.99 -4.23; Mo -2.23 -1.08 4.29; Mo 2.23 -1.08 4.29; Mo 2.21 4.68 0.17; Mo -2.21 4.68 0.18; Mo -4.45 -2.68 0.01; Mo -4.46 2.61 1.38; Mo -4.45 2.68 -1.34; Mo -4.45 -1.54 -2.73; Mo -2.23 -3.65 -3.44; Mo 2.23 -3.65 -3.44; Mo 4.45 -1.62 2.79; Mo 2.23 -3.74 3.48; Mo -2.23 -3.74 3.48; Mo 0.00 3.65 4.29; Mo 0.00 3.73 -4.23; Mo -2.23 1.62 -4.95; Mo 2.23 1.62 -4.95; Mo 2.23 1.52 5.00; Mo -2.23 1.53 5.00; Mo 0.00 -0.49 -5.70; Mo -4.45 1.07 -3.43; Mo 4.46 0.98 3.48; Mo 0.00 -0.58 5.75; Mo 0.00 -3.11 -4.94; Mo 0.00 -3.20 4.99; Mo -4.45 -4.22 -2.01; Mo 4.45 -4.29 2.03; Mo 0.00 2.13 -6.40; Mo 0.00 2.04 6.46; Mo 4.46 3.65 4.28; Mo -4.46 3.73 -4.22; Mo -4.46 -0.48 -5.70; Mo -2.23 -2.60 -6.40; Mo 2.23 -2.60 -6.40; Mo -4.46 -0.58 5.74; Mo 2.23 -2.69 6.46; Mo -2.23 -2.69 6.46; Mo -4.46 -3.11 -4.94; Mo 4.46 -3.20 4.99; Mo -2.23 4.15 5.75; Mo 2.23 4.15 5.75; Mo -2.23 4.24 -5.70; Mo 2.23 4.24 -5.70; Mo -2.23 0.05 -7.20; Mo 2.23 0.05 -7.20; Mo 2.23 -0.05 7.26; Mo -2.23 -0.05 7.26; Mo -4.46 2.13 -6.40; Mo 4.46 2.04 6.46; Mo 0.00 -2.06 -7.91; Mo 0.00 -2.16 7.96; Mo 0.00 -4.68 -7.20; Mo 0.00 4.68 7.26; Mo -2.23 2.67 -7.91; Mo 2.23 2.67 -7.91; Mo 2.23 2.57 7.97; Mo -2.23 2.57 7.97; Mo 0.00 0.57 -8.67; Mo 0.00 0.46 8.71; Mo -4.45 -2.06 -7.91; Mo 4.46 -2.16 7.96; Mo -4.46 -4.68 -7.19; Mo -4.46 4.68 7.25; Mo -2.23 -1.56 -9.37; Mo 2.23 -1.56 -9.37; Mo -4.45 0.57 -8.67; Mo 4.46 0.46 8.71; Mo 2.23 -1.66 9.43; Mo -2.23 -1.66 9.43; Mo -2.23 -4.16 -8.67; Mo 2.23 -4.16 -8.67; Mo 0.00 3.17 -9.37; Mo 0.00 3.07 9.43; Mo -2.23 -4.26 8.71; Mo 2.23 -4.26 8.71; Mo -2.23 1.10 -10.16; Mo 2.23 1.10 -10.16; Mo -2.23 1.00 10.22; Mo 2.23 1.00 10.22; Mo 0.00 -3.62 -10.16; Mo -4.45 3.17 -9.37; Mo 4.46 3.07 9.43; Mo 0.00 -3.73 10.22; Mo 0.00 -1.02 -10.86; Mo 0.00 -1.12 10.93; Mo -4.45 -3.62 -10.16; Mo -2.23 3.70 -10.86; Mo 2.23 3.70 -10.86; Mo -2.23 3.60 10.93; Mo 2.23 3.60 10.93; Mo 0.00 1.57 11.64; Mo 0.00 1.67 -11.63; Mo 4.46 -3.73 10.22; Mo -4.45 -1.02 -10.86; Mo 4.46 -1.13 10.93; Mo -2.23 -3.06 -11.63; Mo 2.23 -3.06 -11.63; Mo 2.23 -3.16 11.64; Mo -2.23 -3.16 11.64; Mo 2.23 -0.49 -12.25; Mo -2.23 -0.49 -12.25; Mo 2.23 -0.61 12.31; Mo -2.23 -0.61 12.31; Mo 4.46 1.57 11.64; Mo 4.46 1.67 -11.63; Mo 0.00 4.23 -12.25; Mo 0.00 4.12 12.31; Mo 0.00 0.02 -13.64; Mo 0.00 -2.61 -13.42; Mo 4.46 4.23 -12.25; Mo 4.46 4.12 12.31; Mo 2.23 2.11 -13.42; Mo -2.23 2.11 -13.42; Mo 4.46 0.02 -13.64; Mo 4.46 -2.61 -13.42; Mo 2.23 -4.71 -13.64; Mo -2.23 -4.71 -13.64"}, "run_times": ["relaxations with the learned potential PET-MAD, which propose the guest's sites, 3 runs (128 to 144 atoms): 62 to 147 s each on 16 vCPUs (AMD EPYC).", "r²SCAN relaxation, 13 runs (128 to 144 atoms): 177 to 1,288 s each on 8 vCPUs (AMD EPYC, Intel Xeon).", "r²SCAN single point, with a search for lower electronic states, in the DFT code (128 atoms): 340 s on 16 vCPUs (AMD EPYC).", "r²SCAN single point, with a search for lower electronic states, in the DFT code, 10 runs (128 to 145 atoms): 37 to 91 s each on one H200.", "PBEsol stresses of the perfect crystal, for its lattice, in the DFT code (1 atoms): 5 s on 16 vCPUs (AMD EPYC).", "PBEsol single point, with a search for lower electronic states, in the DFT code (128 atoms): 274 s on 16 vCPUs (AMD EPYC).", "PBEsol single point, with a search for lower electronic states, in the DFT code, 6 runs (128 to 145 atoms): 21 to 43 s each on one H200.", "RPBE stresses of the perfect crystal, for its lattice, in the DFT code (1 atoms): 4 s on 16 vCPUs (AMD EPYC).", "RPBE single point, with a search for lower electronic states, in the DFT code (128 atoms): 205 s on 16 vCPUs (AMD EPYC).", "RPBE single point, with a search for lower electronic states, in the DFT code (128 atoms): 17 s on one H100.", "RPBE single point, with a search for lower electronic states, in the DFT code, 5 runs (144 to 145 atoms): 30 to 40 s each on one H200.", "r²SCAN relaxation, 7 runs (144 to 145 atoms): 18 to 24 s each on one H200.", "r²SCAN single point, with a search for lower electronic states, in the DFT code (144 atoms): 96 s on one H100."]}